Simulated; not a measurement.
{"formula": "K3Sr3AlP4", "space_group": "P6_3mc", "property": "band gap", "method": {"name": "HSE06, without phonons or spin–orbit coupling, but for the values that name the coupling", "program": "dft", "known_error": "In our tests on 150 semiconductors to which it gave 1 to 4 eV, HSE06 missed the measured gap by 0.3 eV on average, and was up to about 1 eV too narrow in ionic ones."}, "structure": {"cell": {"a": 9.904, "c": 7.391}, "sites": [["K", "6c", 0.1347, 0.8653, 0], ["Sr", "6c", 0.4738, 0.5262, 0.3201], ["Al", "2b", "1/3", "2/3", 0.7009], ["P", "2b", "1/3", "2/3", 0.0352], ["P", "6c", 0.2013, 0.7987, 0.5945]], "relaxed_in": "r²SCAN+rVV10", "starting_structure": "a guess, made by putting other elements into another crystal's structure, and relaxing or resizing it with learned potentials"}, "values": {"band_gap_eV": 1.81, "gap_type": "direct", "valence_top_at": "Γ", "conduction_bottom_at": "Γ", "least_direct_gap_eV": 1.81, "band_gap_with_spin_orbit_eV": 1.8}, "ground_state": {"method": "r²SCAN+rVV10", "program": "dft", "energy_above_hull_meV_per_atom": 0, "band_gap_eV": 1.35, "magnetic_order": "none"}, "notes_on_the_results": {"notes": ["The gap with spin–orbit coupling is HSE06's, less the 0.01 eV that the coupling takes from the gap in r²SCAN on this structure."]}, "run_times": {"this_property": ["HSE06 single point with band energies (22 atoms, 36 k-points, bands at 2 k-points): 81 s on 32 vCPUs (Intel Xeon).", "r²SCAN single point, 2 runs (22 atoms): 38 s (3×3×3 k-mesh) and 40 s (80 k-points) on 4 vCPUs (Intel Xeon).", "r²SCAN single point with band energies (22 atoms, 3×3×3 k-mesh, bands at 40 k-points): 10 s on 16 vCPUs (AMD EPYC).", "r²SCAN single point with band energies (22 atoms, 3×3×3 k-mesh, bands at 3 k-points): 23 s on 4 vCPUs (Intel Xeon).", "r²SCAN+SOC single point with band energies (22 atoms, 3×3×3 k-mesh, with a search for the band edges over many further k-points): 77 s on 16 vCPUs (AMD EPYC).", "Together these used 73 vCPU-minutes.", "Of these, the runs added for a study of the band edges with spin–orbit coupling (methods run: r²SCAN, r²SCAN+SOC) used 30 vCPU-minutes.", "A calculation may also rest on runs that weren't added for it."]}}